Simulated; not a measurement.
{"formula": "CrPSe3", "space_group": "Pnma", "property": "a calculation that gave no result", "of": {"calculation": "magnetocrystalline anisotropy", "settings": {"functional": "r2SCAN", "self-consistent": false}}, "method": {"name": "magnetocrystalline anisotropy, for the crystal as relaxed in r²SCAN+rVV10", "program": "dft"}, "notes": ["The remaining notes are on the crystal's structure and ground state.", "r²SCAN+rVV10 can choose the wrong magnetic order, or give one to a crystal that really has none."], "caution": "The crystal's structure or ground state is in some doubt; see the notes after the results.", "structure": {"cell": {"a": 9.393, "b": 3.582, "c": 13.28}, "sites": [["Cr", "4c", 0.1508, 0.25, 0.0432], ["P", "4c", 0.0636, 0.25, 0.6407], ["Se", "4c", 0.0039, 0.25, 0.8879], ["Se", "4c", 0.1696, 0.25, 0.4839], ["Se", "4c", 0.2941, 0.25, 0.2067]], "relaxed_in": "r²SCAN+rVV10", "starting_structure": "a guess, made by putting other elements into another crystal's structure, and relaxing or resizing it with learned potentials"}, "ground_state": {"method": "r²SCAN+rVV10", "program": "dft", "energy_above_hull_meV_per_atom": 58, "magnetic_order": "ferromagnetic"}, "notes_on_the_results": {"notes": ["The anisotropy is not settled, since the spins' response to spin–orbit coupling comes out unstable. An unstable response may be the method's fault, or the calculated collinear order may be no minimum.", "The remaining notes are on the crystal's structure and ground state.", "Calculated moments can open a gap as narrow as this crystal's in one that is really a metal, as r²SCAN's do in TaSe₂, though a real gap may also be wider."]}, "run_times": {"this_calculation": ["r²SCAN single point with force-theorem magnetic anisotropy, stopped by an error, 3 runs (20 atoms, 32 k-points, spin-polarised): 53 s to 3.7 min each on 16 vCPUs, summing to 7.1 min."]}}